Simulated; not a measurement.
{"series": "Selective deposition: Ru(chd)(CO)₃ [tricarbonyl(1,3-cyclohexadiene)ruthenium] on a layer of each inhibitor on bare TiN(100)", "what_changes": "the inhibitor", "about": "These values are gathered from the members' own records, and the series may have further members that aren't given here. A pair of members is compared in the methods that have both. The methods disagree on it if two put it in opposite orders, each by more than any stated margin, and it's otherwise too close to tell if one is within that margin. Signs are counted likewise. A percentage is null where the mean size is within the margin. Agreement between methods doesn't show that they're right.", "quantities": [{"quantity": "the whole precursor's adsorption energy on the full layer, in eV", "methods_and_checks": ["Plane-wave PAW DFT on slabs in the DFT code. Learned potentials proposed the structures, r²SCAN+rVV10 converged them, and any other method is a single point on those. Energies have no zero-point terms. Each member has the fastest of its searched reactions, by transition-state theory at 250 °C and 10 Pa, so the sort can change along the series. A product can fall back until its by-product leaves, or until a further step uses it up, which is assumed to take a second. An H atom that splits off an arriving molecule on a metal is assumed not to return. The layer is one packing in a small periodic cell, on an ideal slab, and a missing molecule repeats in every cell. A real layer has a range of gaps, and boundaries and dirt, and can spread aside to make room. A co-reactant can also change it, as by hydrolysing a silane's remaining ligands. So these numbers don't say whether a real film grows. No barrier in a layer has been checked against a measurement. Forty cases on layers were searched again, from another seed and with twice the effort. In r²SCAN+rVV10, 76 bound states moved by 0.06 eV on average (5% of the binding), and three were lower by 0.2 to 0.9 eV. 126 reactions' tops moved by 0.15 eV (13% of their mean distance from the gas's level): 12 were lower by 0.2 to 1.3 eV, and 14 higher by 0.2 to 1.0. So the fastest rate at 250 °C moved over a hundredfold on 17 of 75 faces. Both searches share their potentials and their rules for sites, and can miss the same path. These are calculated steps on ideal slabs, and no forecast of whether or where a film grows, even where the methods agree. A rule that we built on such steps called 22 of 50 published cases of selective deposition rightly (44%), where always saying “no selectivity” gets 25."], "members": [{"member": "BuSH [butanethiol]", "r²SCAN+rVV10": -0.42, "rev-vdW-DF2": -0.36, "optB88-vdW": -0.54}, {"member": "EtOH [ethanol]", "r²SCAN+rVV10": -0.48, "rev-vdW-DF2": -0.4, "optB88-vdW": -0.61}, {"member": "Si(nPr)(OMe)₃ [trimethoxy(propyl)silane]", "r²SCAN+rVV10": -0.67, "rev-vdW-DF2": -0.44, "optB88-vdW": -0.72}, {"member": "SiMe₂(NMe₂)₂ [bis(dimethylamino)dimethylsilane]", "r²SCAN+rVV10": -0.97, "rev-vdW-DF2": -0.43, "optB88-vdW": -0.82}, {"member": "pyridine", "r²SCAN+rVV10": -0.54, "rev-vdW-DF2": -0.46, "optB88-vdW": -0.67}]}, {"quantity": "the energy of the fastest reaction's top on the full layer, from the reactants, in eV", "methods_and_checks": ["Plane-wave PAW DFT on slabs in the DFT code. Learned potentials proposed the structures, r²SCAN+rVV10 converged them, and any other method is a single point on those. Energies have no zero-point terms. Each member has the fastest of its searched reactions, by transition-state theory at 250 °C and 10 Pa, so the sort can change along the series. A product can fall back until its by-product leaves, or until a further step uses it up, which is assumed to take a second. An H atom that splits off an arriving molecule on a metal is assumed not to return. The layer is one packing in a small periodic cell, on an ideal slab, and a missing molecule repeats in every cell. A real layer has a range of gaps, and boundaries and dirt, and can spread aside to make room. A co-reactant can also change it, as by hydrolysing a silane's remaining ligands. So these numbers don't say whether a real film grows. No barrier in a layer has been checked against a measurement. Forty cases on layers were searched again, from another seed and with twice the effort. In r²SCAN+rVV10, 76 bound states moved by 0.06 eV on average (5% of the binding), and three were lower by 0.2 to 0.9 eV. 126 reactions' tops moved by 0.15 eV (13% of their mean distance from the gas's level): 12 were lower by 0.2 to 1.3 eV, and 14 higher by 0.2 to 1.0. So the fastest rate at 250 °C moved over a hundredfold on 17 of 75 faces. Both searches share their potentials and their rules for sites, and can miss the same path. These are calculated steps on ideal slabs, and no forecast of whether or where a film grows, even where the methods agree. A rule that we built on such steps called 22 of 50 published cases of selective deposition rightly (44%), where always saying “no selectivity” gets 25."], "members": [{"member": "BuSH [butanethiol]", "note": "Ru(chd)(CO)₃ → C₉H₇O₃Ru* + H*, by C–H scission, on the face's metal atoms. Its top is a constrained structure, and no saddle. Somewhere on its path inhibitors have moved across the face, with no barrier calculated for that.", "r²SCAN+rVV10": 5.1, "rev-vdW-DF2": 5.32, "optB88-vdW": 5.05}, {"member": "EtOH [ethanol]", "note": "Ru(chd)(CO)₃ → C₉H₇O₃Ru* + H*, by C–H scission, on the face's metal atoms. Its top is a constrained structure, and no saddle.", "r²SCAN+rVV10": 2.95, "rev-vdW-DF2": 3.31, "optB88-vdW": 3.12}, {"member": "SiMe₂(NMe₂)₂ [bis(dimethylamino)dimethylsilane]", "note": "[C₂H₆N]* + Ru(chd)(CO)₃ → [C₂H₆N]Ru(chd)(CO)₂* + CO, where the inhibitor's group is in square brackets. Its top is a constrained structure, and no saddle.", "r²SCAN+rVV10": 1.45, "rev-vdW-DF2": 1.66, "optB88-vdW": 1.34}, {"member": "pyridine", "note": "Ru(chd)(CO)₃ → Ru(chd)(CO)₂* + CO*. Its top is a constrained structure, and no saddle.", "r²SCAN+rVV10": 1.68, "rev-vdW-DF2": 1.89, "optB88-vdW": 1.5}]}, {"quantity": "the whole precursor's adsorption energy on the layer with one molecule missing, in eV", "methods_and_checks": ["Plane-wave PAW DFT on slabs in the DFT code. Learned potentials proposed the structures, r²SCAN+rVV10 converged them, and any other method is a single point on those. Energies have no zero-point terms. Each member has the fastest of its searched reactions, by transition-state theory at 250 °C and 10 Pa, so the sort can change along the series. A product can fall back until its by-product leaves, or until a further step uses it up, which is assumed to take a second. An H atom that splits off an arriving molecule on a metal is assumed not to return. The layer is one packing in a small periodic cell, on an ideal slab, and a missing molecule repeats in every cell. A real layer has a range of gaps, and boundaries and dirt, and can spread aside to make room. A co-reactant can also change it, as by hydrolysing a silane's remaining ligands. So these numbers don't say whether a real film grows. No barrier in a layer has been checked against a measurement. Forty cases on layers were searched again, from another seed and with twice the effort. In r²SCAN+rVV10, 76 bound states moved by 0.06 eV on average (5% of the binding), and three were lower by 0.2 to 0.9 eV. 126 reactions' tops moved by 0.15 eV (13% of their mean distance from the gas's level): 12 were lower by 0.2 to 1.3 eV, and 14 higher by 0.2 to 1.0. So the fastest rate at 250 °C moved over a hundredfold on 17 of 75 faces. Both searches share their potentials and their rules for sites, and can miss the same path. These are calculated steps on ideal slabs, and no forecast of whether or where a film grows, even where the methods agree. A rule that we built on such steps called 22 of 50 published cases of selective deposition rightly (44%), where always saying “no selectivity” gets 25."], "members": [{"member": "BuSH [butanethiol]", "r²SCAN+rVV10": -0.49, "rev-vdW-DF2": -0.44, "optB88-vdW": -0.71}, {"member": "EtOH [ethanol]", "r²SCAN+rVV10": -0.71, "rev-vdW-DF2": -0.56, "optB88-vdW": -0.86}, {"member": "Si(nPr)(OMe)₃ [trimethoxy(propyl)silane]", "r²SCAN+rVV10": -1.07, "optB88-vdW": -1.04}, {"member": "SiMe₂(NMe₂)₂ [bis(dimethylamino)dimethylsilane]", "r²SCAN+rVV10": -1.12, "rev-vdW-DF2": -0.86, "optB88-vdW": -1.13}, {"member": "pyridine", "r²SCAN+rVV10": -0.57, "rev-vdW-DF2": -0.33, "optB88-vdW": -0.67}]}, {"quantity": "the energy of the fastest reaction's top on the layer with one molecule missing, from the reactants, in eV", "methods_and_checks": ["Plane-wave PAW DFT on slabs in the DFT code. Learned potentials proposed the structures, r²SCAN+rVV10 converged them, and any other method is a single point on those. Energies have no zero-point terms. Each member has the fastest of its searched reactions, by transition-state theory at 250 °C and 10 Pa, so the sort can change along the series. A product can fall back until its by-product leaves, or until a further step uses it up, which is assumed to take a second. An H atom that splits off an arriving molecule on a metal is assumed not to return. The layer is one packing in a small periodic cell, on an ideal slab, and a missing molecule repeats in every cell. A real layer has a range of gaps, and boundaries and dirt, and can spread aside to make room. A co-reactant can also change it, as by hydrolysing a silane's remaining ligands. So these numbers don't say whether a real film grows. No barrier in a layer has been checked against a measurement. Forty cases on layers were searched again, from another seed and with twice the effort. In r²SCAN+rVV10, 76 bound states moved by 0.06 eV on average (5% of the binding), and three were lower by 0.2 to 0.9 eV. 126 reactions' tops moved by 0.15 eV (13% of their mean distance from the gas's level): 12 were lower by 0.2 to 1.3 eV, and 14 higher by 0.2 to 1.0. So the fastest rate at 250 °C moved over a hundredfold on 17 of 75 faces. Both searches share their potentials and their rules for sites, and can miss the same path. These are calculated steps on ideal slabs, and no forecast of whether or where a film grows, even where the methods agree. A rule that we built on such steps called 22 of 50 published cases of selective deposition rightly (44%), where always saying “no selectivity” gets 25."], "members": [{"member": "BuSH [butanethiol]", "note": "Ru(chd)(CO)₃ → Ru(chd)(CO)₂* + CO*. Its top is a constrained structure, and no saddle. Somewhere on its path inhibitors have moved across the face, with no barrier calculated for that.", "r²SCAN+rVV10": 1.89, "rev-vdW-DF2": 2.3, "optB88-vdW": 1.9}, {"member": "EtOH [ethanol]", "note": "Ru(chd)(CO)₃ → Ru(chd)(CO)₂* + CO*.", "r²SCAN+rVV10": 0.88, "rev-vdW-DF2": 1.43, "optB88-vdW": 0.95}, {"member": "Si(nPr)(OMe)₃ [trimethoxy(propyl)silane]", "note": "Ru(chd)(CO)₃ → Ru(chd)(CO)₂* + CO*.", "r²SCAN+rVV10": -0.36, "rev-vdW-DF2": 0.02, "optB88-vdW": -0.4}, {"member": "SiMe₂(NMe₂)₂ [bis(dimethylamino)dimethylsilane]", "note": "Ru(chd)(CO)₃ → Ru(chd)(CO)₂* + CO*. It rises to its products."}, {"member": "pyridine", "note": "Ru(chd)(CO)₃ → Ru(chd)(CO)₂* + CO*.", "r²SCAN+rVV10": 1.06, "rev-vdW-DF2": 1.33, "optB88-vdW": 0.9}]}]}